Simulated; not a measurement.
{"formula": "CaLuO(BO3)", "space_group": "Pnma", "property": "phonon spectrum", "method": {"name": "harmonic phonons by finite displacements in r²SCAN", "program": "The DFT code for the forces and phonopy 4.13 for the interpolation, with our own scripts for the force constants and sums", "known_error": "In our tests of r²SCAN on insulators without moments, the highest optical frequency at Γ, without any longitudinal shift, was typically 1.3% from the measured one (91 crystals) and the entropy at 298 K 1.2% (62), with nine in ten within about 6 and 4%, but one soft polar mode was 30% too low."}, "notes": ["The force constants are from frozen waves at 8 distinct wavevectors, on a superlattice that is at least 7 Å across.", "The LO–TO splitting is from Born charges and ε∞ found by perturbation theory with r²SCAN.", "The optical frequencies at Γ are without the shift of the longitudinal modes.", "On a superlattice under 10 Å across the displacements may be off by 5% or more, since it has few of the long waves on which they rest.", "The sums over the modes are given whether or not the crystal survives to each temperature, and leave out anharmonicity and thermal expansion.", "An instability between the calculated wavevectors could be missed, as could a weak one to a uniform strain.", "The Debye temperature is that of a Debye spectrum with the same mean frequency, and can lie far from the usual one, which rests on the sound waves.", "The dispersion's lines are in the reciprocal axes of the conventional cell, and run from Γ up to the wave that doubles the primitive cell. A point with * is interpolated, which is least sure for the lowest branches, and can make a real mode imaginary. At ζ = 0 the longitudinal modes have their shift for that direction. On a superlattice under 10 Å across, a low mode with * can be off by half or more, as one was in our test of HfVGe.", "Wavevectors q are in the reciprocal axes of the conventional cell.", "The remaining notes are on the crystal's structure and ground state.", "The gap in r²SCAN is typically 20 to 30% too narrow, by our tests."], "structure": {"cell": {"a": 10.396, "b": 3.51, "c": 9.467}, "sites": [["Ca", "4c", 0.0851, 0.25, 0.1636], ["Lu", "4c", 0.1093, 0.25, 0.5872], ["B", "4c", 0.2016, 0.25, 0.8676], ["O", "4c", 0.0082, 0.25, 0.3839], ["O", "4c", 0.0684, 0.25, 0.8573], ["O", "4c", 0.2587, 0.25, 0.9987], ["O", "4c", 0.2728, 0.25, 0.7442]], "relaxed_in": "r²SCAN", "starting_structure": "a guess, made by putting other elements into another crystal's structure, and relaxing or resizing it with learned potentials"}, "values": {"has_imaginary_modes": false, "highest_frequency_cm-1": 1374, "optical_frequencies_at_gamma_cm-1": [54, 72, 88, 95, 96, 97, 108, 114, 122, 126, 129, 136, 139, 139, 151, 176, 178, 179, 184, 184, 187, 196, 201, 206, 233, 235, 240, 252, 252, 257, 259, 263, 264, 266, 266, 266, 282, 292, 304, 317, 326, 328, 331, 348, 366, 409, 415, 432, 434, 469, 474, 482, 482, 488, 524, 546, 555, 598, 600, 608, 608, 626, 634, 634, 637, 726, 726, 726, 726, 929, 932, 932, 932, 1193, 1219, 1250, 1268, 1270, 1288, 1346, 1354], "highest_longitudinal_frequency_at_gamma_cm-1": 1374, "frequencies_at_zone_boundary_cm-1": {"q = (1/2, 0, 0)": [38, 38, 59, 59, 80, 80, 92, 92, 100, 100, 110, 110, 120, 120, 135, 135, 136, 136, 182, 182, 185, 185, 191, 191, 200, 200, 228, 228, 236, 236, 254, 254, 260, 260, 265, 265, 266, 266, 270, 270, 291, 291, 329, 329, 346, 346, 378, 378, 412, 412, 433, 433, 480, 480, 482, 482, 528, 528, 552, 552, 598, 598, 608, 608, 625, 625, 642, 642, 726, 726, 726, 726, 930, 930, 933, 933, 1232, 1232, 1264, 1264, 1288, 1288, 1362, 1362], "q = (0, 0, 1/2)": [42, 42, 61, 61, 68, 68, 97, 97, 105, 105, 121, 121, 134, 134, 138, 138, 153, 153, 168, 168, 186, 186, 190, 190, 193, 193, 244, 244, 248, 248, 249, 249, 261, 261, 264, 264, 265, 265, 266, 266, 292, 292, 306, 306, 343, 343, 377, 377, 412, 412, 433, 433, 482, 482, 492, 492, 521, 521, 558, 558, 601, 601, 603, 603, 632, 632, 634, 634, 726, 726, 726, 726, 930, 930, 933, 933, 1202, 1202, 1269, 1269, 1314, 1314, 1359, 1359], "q = (1/2, 0, 1/2)": [45, 45, 50, 50, 85, 85, 92, 92, 104, 104, 118, 118, 125, 125, 133, 133, 153, 153, 171, 171, 189, 189, 194, 194, 201, 201, 229, 229, 245, 245, 248, 248, 255, 255, 265, 265, 266, 266, 269, 269, 289, 289, 314, 314, 345, 345, 374, 374, 423, 423, 433, 433, 476, 476, 482, 482, 535, 535, 552, 552, 600, 600, 603, 603, 628, 628, 638, 638, 726, 726, 726, 726, 930, 930, 932, 932, 1216, 1216, 1256, 1256, 1318, 1318, 1356, 1356], "q = (0, 1/2, 0)": [75, 75, 83, 83, 105, 105, 122, 122, 146, 146, 149, 149, 164, 164, 167, 167, 180, 180, 190, 190, 218, 218, 221, 221, 238, 238, 238, 238, 260, 260, 270, 270, 279, 279, 280, 280, 297, 297, 300, 300, 304, 304, 311, 311, 342, 342, 346, 346, 405, 405, 408, 408, 475, 475, 478, 478, 549, 549, 557, 557, 592, 592, 601, 601, 616, 616, 626, 626, 763, 763, 765, 765, 923, 923, 924, 924, 1194, 1194, 1204, 1204, 1264, 1264, 1266, 1266], "q = (1/2, 1/2, 0)": [79, 79, 79, 79, 115, 115, 115, 115, 146, 146, 146, 146, 167, 167, 167, 167, 183, 183, 183, 183, 221, 221, 221, 221, 238, 238, 238, 238, 267, 267, 267, 267, 276, 276, 276, 276, 298, 298, 298, 298, 309, 309, 309, 309, 344, 344, 344, 344, 407, 407, 407, 407, 477, 477, 477, 477, 553, 553, 553, 553, 595, 595, 595, 595, 622, 622, 622, 622, 764, 764, 764, 764, 924, 924, 924, 924, 1199, 1199, 1199, 1199, 1265, 1265, 1265, 1265], "q = (0, 1/2, 1/2)": [91, 91, 93, 93, 113, 113, 118, 118, 146, 146, 146, 146, 165, 165, 169, 169, 174, 174, 193, 193, 210, 210, 218, 218, 242, 242, 244, 244, 257, 257, 266, 266, 276, 276, 286, 286, 295, 295, 295, 295, 299, 299, 314, 314, 343, 343, 350, 350, 405, 405, 408, 408, 469, 469, 476, 476, 550, 550, 566, 566, 594, 594, 597, 597, 616, 616, 626, 626, 763, 763, 764, 764, 923, 923, 924, 924, 1194, 1194, 1204, 1204, 1264, 1264, 1266, 1266], "q = (1/2, 1/2, 1/2)": [91, 91, 91, 91, 118, 118, 118, 118, 144, 144, 144, 144, 166, 166, 166, 166, 184, 184, 184, 184, 213, 213, 213, 213, 244, 244, 244, 244, 262, 262, 262, 262, 280, 280, 280, 280, 292, 292, 292, 292, 311, 311, 311, 311, 346, 346, 346, 346, 407, 407, 407, 407, 472, 472, 472, 472, 558, 558, 558, 558, 594, 594, 594, 594, 622, 622, 622, 622, 763, 763, 763, 763, 924, 924, 924, 924, 1199, 1199, 1199, 1199, 1265, 1265, 1265, 1265]}, "dispersion_cm-1": {"(ζ, 0, 0)": {"ζ = 0": [0, 0, 0, 54, 72, 88, 95, 96, 97, 108, 114, 122, 126, 129, 136, 139, 139, 151, 176, 179, 179, 184, 185, 187, 196, 201, 206, 233, 235, 240, 252, 252, 257, 263, 264, 266, 266, 266, 273, 282, 292, 304, 326, 328, 331, 348, 366, 397, 409, 415, 432, 434, 469, 482, 482, 488, 524, 534, 546, 555, 598, 600, 608, 608, 628, 634, 634, 637, 726, 726, 726, 726, 929, 932, 932, 933, 1219, 1250, 1268, 1270, 1277, 1288, 1346, 1374], "ζ = 1/4*": [20, 32, 48, 50, 69, 90, 91, 95, 98, 104, 110, 117, 122, 129, 131, 138, 139, 144, 170, 182, 185, 186, 186, 198, 201, 202, 204, 234, 235, 239, 252, 255, 256, 263, 264, 266, 266, 266, 271, 282, 284, 298, 327, 330, 337, 347, 368, 391, 410, 414, 432, 433, 472, 482, 482, 486, 525, 532, 549, 555, 598, 599, 608, 608, 625, 628, 640, 640, 726, 726, 726, 726, 929, 932, 932, 933, 1223, 1245, 1265, 1266, 1282, 1290, 1352, 1371], "ζ = 1/2": [38, 38, 59, 59, 80, 80, 92, 92, 100, 100, 110, 110, 120, 120, 135, 135, 136, 136, 182, 182, 185, 185, 191, 191, 200, 200, 228, 228, 236, 236, 254, 254, 260, 260, 265, 265, 266, 266, 270, 270, 291, 291, 329, 329, 346, 346, 378, 378, 412, 412, 433, 433, 480, 480, 482, 482, 528, 528, 552, 552, 598, 598, 608, 608, 625, 625, 642, 642, 726, 726, 726, 726, 930, 930, 933, 933, 1232, 1232, 1264, 1264, 1288, 1288, 1362, 1362]}, "(0, ζ, 0)": {"ζ = 0": [0, 0, 0, 54, 72, 88, 95, 96, 97, 108, 114, 126, 126, 129, 136, 139, 139, 151, 176, 178, 179, 184, 187, 196, 201, 206, 219, 233, 235, 240, 252, 256, 257, 259, 263, 264, 266, 266, 282, 292, 304, 317, 318, 326, 328, 331, 348, 366, 409, 415, 434, 469, 474, 482, 482, 488, 524, 532, 546, 555, 598, 600, 608, 608, 626, 634, 634, 637, 726, 726, 726, 755, 929, 932, 932, 933, 1193, 1219, 1250, 1268, 1270, 1288, 1346, 1354], "ζ = 1/4*": [63, 64, 67, 84, 89, 94, 106, 113, 126, 131, 132, 139, 151, 152, 169, 173, 177, 178, 180, 195, 197, 200, 211, 221, 232, 234, 235, 237, 237, 244, 247, 248, 258, 272, 273, 274, 281, 284, 289, 300, 303, 306, 315, 321, 332, 333, 346, 353, 403, 403, 440, 445, 462, 464, 482, 510, 521, 532, 553, 557, 594, 600, 601, 605, 618, 626, 627, 631, 745, 745, 747, 761, 923, 926, 927, 929, 1191, 1210, 1229, 1239, 1256, 1261, 1307, 1312], "ζ = 1/2": [75, 75, 83, 83, 105, 105, 122, 122, 146, 146, 149, 149, 164, 164, 167, 167, 180, 180, 190, 190, 218, 218, 221, 221, 238, 238, 238, 238, 260, 260, 270, 270, 279, 279, 280, 280, 297, 297, 300, 300, 304, 304, 311, 311, 342, 342, 346, 346, 405, 405, 408, 408, 475, 475, 478, 478, 549, 549, 557, 557, 592, 592, 601, 601, 616, 616, 626, 626, 763, 763, 765, 765, 923, 923, 924, 924, 1194, 1194, 1204, 1204, 1264, 1264, 1266, 1266]}, "(0, 0, ζ)": {"ζ = 0": [0, 0, 0, 54, 72, 88, 95, 97, 98, 108, 114, 122, 126, 129, 136, 139, 151, 168, 176, 178, 179, 184, 185, 187, 196, 201, 225, 233, 240, 247, 252, 252, 257, 259, 263, 264, 266, 266, 266, 282, 292, 304, 317, 328, 331, 348, 366, 376, 409, 415, 432, 434, 474, 482, 482, 488, 515, 546, 551, 555, 598, 600, 608, 608, 626, 634, 635, 637, 726, 726, 726, 726, 929, 932, 932, 933, 1193, 1219, 1262, 1270, 1288, 1346, 1354, 1357], "ζ = 1/4*": [23, 35, 43, 52, 69, 86, 93, 95, 103, 104, 117, 123, 130, 134, 136, 138, 149, 162, 170, 174, 182, 186, 186, 189, 194, 198, 236, 237, 243, 250, 250, 251, 255, 260, 263, 263, 265, 266, 266, 284, 284, 304, 308, 317, 335, 347, 373, 377, 410, 414, 432, 433, 479, 482, 482, 500, 508, 536, 556, 556, 598, 601, 606, 606, 628, 634, 634, 636, 726, 726, 726, 726, 929, 931, 933, 933, 1196, 1212, 1261, 1282, 1288, 1336, 1358, 1358], "ζ = 1/2": [42, 42, 61, 61, 68, 68, 97, 97, 105, 105, 121, 121, 134, 134, 138, 138, 153, 153, 168, 168, 186, 186, 190, 190, 193, 193, 244, 244, 248, 248, 249, 249, 261, 261, 264, 264, 265, 265, 266, 266, 292, 292, 306, 306, 343, 343, 377, 377, 412, 412, 433, 433, 482, 482, 492, 492, 521, 521, 558, 558, 601, 601, 603, 603, 632, 632, 634, 634, 726, 726, 726, 726, 930, 930, 933, 933, 1202, 1202, 1269, 1269, 1314, 1314, 1359, 1359]}}, "density_of_states": {"bin_width_cm-1": 100, "percent_of_modes": [8, 18, 23, 9, 9, 8, 6, 5, 0, 5, 0, 1, 7, 2]}, "mean_frequency_cm-1": 447, "mean_frequency_by_element_cm-1": {"Ca": 232, "Lu": 137, "B": 889, "O": 467}, "debye_temperature_of_the_mean_frequency_K": 857, "widest_gap_cm-1": 257, "branch_groups": [{"branches": 60, "range_cm-1": [0, 566], "kinetic_energy_percent": {"O": 56, "Lu": 20, "Ca": 20}}, {"branches": 4, "range_cm-1": [592, 608], "kinetic_energy_percent": {"O": 92}}, {"branches": 4, "range_cm-1": [615, 642], "kinetic_energy_percent": {"O": 94}}, {"branches": 4, "range_cm-1": [726, 765], "kinetic_energy_percent": {"B": 77, "O": 23}}, {"branches": 4, "range_cm-1": [922, 933], "kinetic_energy_percent": {"O": 100}}, {"branches": 8, "range_cm-1": [1190, 1374], "kinetic_energy_percent": {"B": 74, "O": 26}}], "zero_point_energy_meV_per_atom": 83.1, "vibrational_free_energy_meV_per_atom": {"50 K": 83, "100 K": 81, "200 K": 73, "298 K": 57, "600 K": -23, "1000 K": -182}, "vibrational_entropy_J_per_K_mol_atoms": {"50 K": 1.2, "100 K": 4.6, "200 K": 11.9, "298 K": 18.2, "600 K": 32.1, "1000 K": 43.8}, "isochoric_heat_capacity_J_per_K_mol_atoms": {"50 K": 2.7, "100 K": 7.5, "200 K": 13.9, "298 K": 17.4, "600 K": 22.0, "1000 K": 23.7}, "isochoric_specific_heat_at_298_K_J_per_g_K": 0.42, "mean_on_site_force_constant_N_per_m": {"Ca": 145, "Lu": 267, "B": 605, "O": 277}, "rms_displacement_along_one_axis_at_298_K_Å": {"Ca": 0.079, "Lu": 0.069, "B": 0.075, "O": 0.088}, "rms_displacement_along_one_axis_at_0_K_Å": {"Ca": 0.046, "Lu": 0.03, "B": 0.052, "O": 0.057}, "rms_displacement_by_axis_at_298_K_Å": {"Ca": {"a": 0.073, "b": 0.079, "c": 0.085}, "Lu": {"a": 0.066, "b": 0.065, "c": 0.074}, "B": {"a": 0.072, "b": 0.078, "c": 0.075}, "O": {"a": 0.079, "b": 0.094, "c": 0.09}}}, "ground_state": {"method": "r²SCAN", "program": "dft", "energy_above_hull_meV_per_atom": 0, "magnetic_order": "none"}, "notes_on_the_results": {"notes": ["The zone's boundary is listed only where a wave doubles the cell. The softest mode there has 70% of its kinetic energy on Lu and 19% on O, and moves the atoms mostly along b."]}, "run_times": {"this_property": ["r²SCAN single point (28 atoms, 32 k-points): 96 s on 4 vCPUs (Intel Xeon).", "r²SCAN single point, 114 runs: from 9 s (28 atoms, 32 k-points) to 1.7 min (56 atoms, 16 k-points) on 16 vCPUs, summing to 55 min.", "r²SCAN DFPT permittivity and Born charges with their ground state (28 atoms, 32 k-points, further k-points of its own for the field's response): 27 s on 16 vCPUs (Intel Xeon).", "phonopy, phonon spectrum and thermal properties from given force constants (28 atoms): 4 s on 4 vCPUs (AMD EPYC).", "phonopy, phonon density of states from given force constants (28 atoms): 2 s on 4 vCPUs (AMD EPYC).", "phonopy, phonon dispersion from given force constants (28 atoms): 1 s on 4 vCPUs (AMD EPYC).", "Together these used 15 vCPU-hours."]}}